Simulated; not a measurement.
{"property": "nucleation of a metal on a surface: a small cluster, flat against heaped", "metal": "Ru", "atoms": 6, "substrate": "bare θ-TaN(0001), ending in Ta", "series": ["Ru clusters on bare θ-TaN(0001), ending in Ta, by the number of atoms", "Clusters of 6 atoms on bare θ-TaN(0001), ending in Ta, by the metal", "Clusters of 6 Ru atoms, by the substrate"], "slab": "The slab was cut from the bulk crystal, with 7 atomic layers, and Ta outermost on both sides. The lowest 3 are held at the bulk's places. Its cell has 84 atoms. θ-TaN has the structure of WC, and isn't the usual hexagonal phase, ε. Barrier films are mostly cubic or amorphous.", "method": "Plane-wave PAW DFT, with a dipole correction, a 3×3 k-mesh and 0.15 eV of Gaussian smearing, from which the energies are extrapolated to none. PBEsol (cutoff 510 eV) chose the structures. r²SCAN+rVV10 (510 eV) and RPBE (510 eV) relaxed those again wherever they give a value, with no wider search. All are on r²SCAN+rVV10's lattice. In the DFT code each final energy had a search for lower electronic states with collinear spins, which doesn't try every magnetic order. There is no spin–orbit, zero-point or thermal term, and no vibrations were calculated. The free atom is in each method's lowest state, which needn't be the real atom's.", "search": "The learned potentials PET-MAD-S v1.6.0 and PET-OMat-S v1.0.0 (with D3) and a third one relaxed 490 random, grown and altered starts, and any that split or came within 4.3 Å of its periodic image was dropped. PBEsol at 450 eV on a 2×2 k-mesh shifted off Γ began to relax 14 of their low structures, and went on with 4, of which 2 had the full settings. A potential also chose some of the relaxations' steps, but every structure here ends on DFT's own forces (at most 0.06 eV/Å, or 0.08 in the other relaxed methods).", "definitions": "A cluster is heaped if an atom sits on top of others, or stands over 1.2 Å above one and clearly further from the slab, so an upright one counts. Any other is called flat, and can be tilted, puckered or even three-dimensional. Either may be a saddle. One under which a bond of the slab has parted counts apart, as reacted. Reactions, alloying and defects weren't searched for. But for their difference, the energies are of the lower of flat and heaped, and a positive binding is a gain.", "known_errors": "This method missed our own marks against measurements. In r²SCAN+rVV10, dimers' binding on metals had a median error of 47% (0.09 eV; always guessing the measured median gives 34%), too strong in 6 of 14, with the right sign in 10 of 11 changes over 0.1 eV. Lone atoms' binding, nearly all on metals, had a median error of 26% (0.53 eV; always guessing the measured median gives 15%), too strong in 21 of 26, with the right sign in 48 of 62 changes over 0.1 eV. Whether the flat cluster of six is the lower gave the observed wetting in 50 of 59 pairs, and wrongly said 'wets' in 9 and 'does not wet' in 0, while guessing that metals alone are wetted gets 50. No nitride, silica or passivated face was among these. A search of twice the effort from another seed, on 25 random pairs of this sort, ended over 0.1 eV lower for 8 of 129 structures and as much higher for 1 (by at most 1.2 eV, or 11% of that one's binding against free atoms). It found 6 forms that the first hadn't, and missed 3. With a denser mesh (and a metal one layer thicker) or a wider sheet, the binding per atom of 12 clusters of four against free atoms moved by at most 0.09 eV (2%). Heaped less flat moved by at most 0.11 eV (10% of its mean size), but for one case whose new search missed the lowest heap, by 2.0 eV.", "doubts": ["Some of these results are doubtful; see the notes after them."], "energies_eV": {"heaped less flat, for the whole cluster (positive if flat is lower)": {"PBEsol": 3.54, "r²SCAN+rVV10": 3.41, "RPBE": 3.23}, "binding per atom, against lone adatoms": {"PBEsol": -0.15, "r²SCAN+rVV10": -0.22, "RPBE": -0.34}, "binding of the last atom, against a lone adatom": {"PBEsol": 0.08, "r²SCAN+rVV10": 0.0, "RPBE": -0.16}, "energy per atom over the bulk metal": {"PBEsol": 0.0, "r²SCAN+rVV10": -0.1, "RPBE": -0.21}, "binding per atom, against free atoms": {"PBEsol": 7.77, "r²SCAN+rVV10": 6.77, "RPBE": 6.19}, "binding against two clusters, of 4 and 2 atoms": {"PBEsol": 0.3, "r²SCAN+rVV10": 0.18, "RPBE": -0.12}, "binding against two clusters, of 3 and 3 atoms": {"PBEsol": 0.15, "r²SCAN+rVV10": 0.08, "RPBE": -0.17}}, "agreement_on_the_sign": {"heaped less flat, for the whole cluster (positive if flat is lower)": "all 3 methods agree", "binding per atom, against lone adatoms": "all 3 methods agree"}, "structures_in_PBEsol": {"surface_cell_ang": [[10.15, 0.0], [-5.07, 8.79]], "flat": {"shape": "planar", "raised_atoms": 0, "distances_between_neighbours_ang": [2.65, 2.65, 2.65, 2.78, 2.78, 2.78, 2.78, 2.78, 2.78], "each_atom's_nearest_in_the_slab_ang": ["Ta 2.53, Ta 2.62, Ta 2.62", "Ta 2.49, Ta 2.49, Ta 2.63", "Ta 2.53, Ta 2.62, Ta 2.62", "Ta 2.53, Ta 2.62, Ta 2.62", "Ta 2.49, Ta 2.49, Ta 2.64", "Ta 2.49, Ta 2.49, Ta 2.63"], "heights_over_the_clean_slab's_highest_atom_but_H_ang": [1.95, 1.93, 1.95, 1.95, 1.93, 1.93], "largest_move_of_a_slab_atom_but_H_ang": 0.07, "bader_charge_e": -3.56, "atoms'_Hirshfeld_moments_muB": [0.0, 0.0, 0.0, 0.0, 0.0, 0.0], "moment_of_the_cell_muB": 0.0, "work_function_eV": 4.16, "binding_within_the_cluster_lifted_off_and_frozen_eV": 17.29, "binding_of_that_frozen_cluster_to_the_slab_eV": 29.32, "distance_to_its_periodic_image_ang": 5.4, "atoms_from_its_middle_ang": ["Ru 0.76 1.32 0.01", "Ru -1.61 2.78 -0.01", "Ru -1.53 0.00 0.01", "Ru 0.76 -1.32 0.01", "Ru -1.60 -2.78 -0.01", "Ru 3.21 0.00 -0.01"], "nearest_slab_atoms_ang": ["Ta 2.55 -1.47 -1.91", "Ta -2.55 1.47 -1.91", "Ta 0.00 2.94 -1.91", "Ta 0.00 -2.94 -1.91", "Ta -2.55 -1.47 -1.91", "Ta 2.55 1.47 -1.91", "Ta 0.00 0.00 -2.01", "Ta 5.05 0.00 -1.90", "Ta -2.52 4.37 -1.90", "Ta -2.52 -4.37 -1.90", "N 3.39 0.00 -3.39", "N -1.70 2.94 -3.39", "N -1.70 -2.94 -3.39"]}, "heaped": {"shape": "three-dimensional", "raised_atoms": 1, "distances_between_neighbours_ang": [2.34, 2.47, 2.48, 2.58, 2.65, 2.74, 2.74, 2.77, 2.82, 2.85], "each_atom's_nearest_in_the_slab_ang": ["Ta 2.56, Ta 2.57, Ta 2.63", "Ta 2.46, Ta 2.52, Ta 2.66", "Ta 2.62, Ta 2.74, Ta 2.78", "Ta 4.15", "Ta 2.50, Ta 2.56, Ta 2.59", "Ta 2.43, Ta 2.53, Ta 2.71"], "heights_over_the_clean_slab's_highest_atom_but_H_ang": [1.96, 1.92, 2.1, 3.82, 1.91, 1.93], "largest_move_of_a_slab_atom_but_H_ang": 0.06, "bader_charge_e": -2.87, "atoms'_Hirshfeld_moments_muB": [0.0, 0.0, 0.0, 0.0, 0.0, 0.0], "moment_of_the_cell_muB": 0.0, "work_function_eV": 4.2, "binding_within_the_cluster_lifted_off_and_frozen_eV": 20.07, "binding_of_that_frozen_cluster_to_the_slab_eV": 22.99, "distance_to_its_periodic_image_ang": 5.4, "atoms_from_its_middle_ang": ["Ru 0.31 -1.86 -0.31", "Ru 2.63 -0.40 -0.35", "Ru 0.13 0.87 -0.18", "Ru 1.06 -0.40 1.55", "Ru -2.11 -0.53 -0.36", "Ru -2.01 2.32 -0.34"], "nearest_slab_atoms_ang": ["Ta -0.54 2.51 -2.27", "Ta 1.99 1.03 -2.24", "Ta -0.55 -0.49 -2.32", "Ta 1.99 -1.94 -2.25", "Ta -3.06 1.00 -2.23", "Ta -3.08 -1.95 -2.26", "Ta -0.57 -3.41 -2.24", "Ta 4.53 -0.48 -2.21", "Ta -3.12 3.91 -2.23", "N 2.85 -0.46 -3.71", "N -2.24 -0.48 -3.74", "N -2.25 2.47 -3.72"]}}, "lone_adatom": {"binding_against_the_free_atom_eV": {"PBEsol": 7.92, "r²SCAN+rVV10": 6.98, "RPBE": 6.53}, "in_PBEsol": {"each_atom's_nearest_in_the_slab_ang": ["Ta 2.48, Ta 2.48, Ta 2.48"], "heights_over_the_clean_slab's_highest_atom_but_H_ang": [1.83], "largest_move_of_a_slab_atom_but_H_ang": 0.03, "bader_charge_e": -0.79, "atoms'_Hirshfeld_moments_muB": [0.0], "moment_of_the_cell_muB": 0.0, "work_function_eV": 4.66}}, "free_atom's_unpaired_electrons": {"PBEsol": 4.0, "r²SCAN+rVV10": 4.0, "RPBE": 4.0}, "bulk_metal_cohesive_energy_eV": {"PBEsol": 7.77, "r²SCAN+rVV10": 6.67, "RPBE": 5.98}, "clean_slab_in_PBEsol": {"work_function_eV": 5.13}, "other_runs": "Those of the lone adatom, the clean slab and the other references are in this pair's record of two atoms, and each smaller cluster's in its own.", "notes_on_the_results": {"doubts": ["With 4 and 5 Ru a learned potential gave a lower structure that came too near its periodic image, such as an endless chain, so a larger cell may hold a lower and longer shape.", "The program questioned the state or energy of the lone adatom in r²SCAN+rVV10 (unconfirmed_state), the flat cluster in r²SCAN+rVV10 (unconfirmed_state), the heaped cluster in r²SCAN+rVV10 (unconfirmed_state) and the clean slab in r²SCAN+rVV10 (lower_energy_magnetic_state, unconfirmed_state).", "The clean slab is magnetic in r²SCAN+rVV10, which may be an artefact, and the energies there include whatever of that magnetism the metal quenches."]}, "run_times": ["relaxations with a learned potential, and not DFT, 5 runs (90 atoms): 1 to 27 s each on one shared H100.", "search for a cluster's structures on the learned potential PET-MAD-S v1.6.0 (90 atoms): 488 s on 8 vCPUs (AMD EPYC).", "search for a cluster's structures on the learned potential PET-OMat-S v1.0.0 (90 atoms): 376 s on 8 vCPUs (AMD EPYC).", "PBEsol points of a first look at a cluster, in the DFT code, 5 runs (90 atoms): 222 to 285 s each on 8 vCPUs (AMD EPYC).", "PBEsol points of a first look at a cluster (first steps chosen on PET-MAD-S v1.6.0, corrected to them), in the DFT code, 5 runs (90 atoms): 188 to 387 s each on 8 vCPUs (AMD EPYC).", "PBEsol points of a first look at a cluster (first steps chosen on PET-OMat-S v1.0.0, corrected to them), in the DFT code, 4 runs (90 atoms): 244 to 288 s each on 8 vCPUs (AMD EPYC).", "PBEsol points that relax a cluster (first steps chosen on PET-MAD-S v1.6.0, corrected to them), in the DFT code, 2 runs (90 atoms): 116 to 425 s each on 8 vCPUs (AMD EPYC).", "PBEsol points that relax a cluster (first steps chosen on PET-OMat-S v1.0.0, corrected to them), in the DFT code (90 atoms): 206 s on 8 vCPUs (AMD EPYC).", "PBEsol points that relax a cluster, with the search for lower states (first steps chosen on PET-MAD-S v1.6.0, corrected to them), in the DFT code, 2 runs (90 atoms): 507 to 901 s each on 16 vCPUs (AMD EPYC).", "r²SCAN+rVV10 points that relax a cluster, with the search for lower states (first steps chosen on PET-MAD-S v1.6.0, corrected to them), in the DFT code, 2 runs (90 atoms): 5,279 to 5,608 s each on 16 vCPUs (AMD EPYC).", "RPBE points that relax a cluster, with the search for lower states (first steps chosen on PET-MAD-S v1.6.0, corrected to them), in the DFT code, 2 runs (90 atoms): 672 to 2,049 s each on 16 vCPUs (AMD EPYC).", "PBEsol single points of a cluster lifted off its slab, with the search for lower states, in the DFT code, 2 runs (6 atoms): 154 to 157 s each on 8 vCPUs (AMD EPYC)."]}